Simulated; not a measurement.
{"material": "Fm-3m Ag(100) on P-4m2 Si₃Ge(210) [diamond structure (310)]", "family": "metals on semiconductors and insulators", "design": {"substrate": "Si3Ge", "film": "Ag", "fit": 1}, "method": "One abrupt interface between two stoichiometric slabs in vacuum, at 0 K, with the film strained to the substrate. Indices are on the axes of each space group's standard setting. Each crystal was relaxed beforehand in r²SCAN+rVV10 in VASP. The learned potential PET-MAD ranked its faces and endings, and with D3 chose the arrangement, and but for magnetic metals and some other magnets set the film's thinning and inner displacements and each slab's far face, which DFT holds as they are. r²SCAN+rVV10 in our DFT code (PAW, 480 eV, dipole correction) relaxed up to 6 Å on each side of the interface, and the same atoms of each slab alone, for up to three pairs of endings. The values are those of the pair with the highest work of separation less the cost of its two cuts, which is the potential's less what the bare slabs gain in DFT. Band edges are those of the unstrained bulk crystals in HSE06, plus any spin–orbit shift from r²SCAN in VASP, lined up by the atoms' potentials in each slab's middle, and followed to the interface along any field there.", "check_against_measurements": {"summary": "The barriers were compared with published measurements on 249 pairs, whatever face was measured and with a pair's two barriers related by its measured gap, and were 0.45 eV off for electrons and 0.53 for holes (root mean square), with the largest misses on wide gaps. Their differences between two substrates under one metal beat predicting none, though for electrons only narrowly without the gaps of over 5 eV, but those between two metals on one substrate didn't: they were 0.44 eV off against 0.38, though 70% of those measured at 0.2 eV or more had the right sign. The works were compared with those of 62 pairs, mostly from liquid drops on ceramics or glass and then raised by 28% (the median by which the solid metals' calculated surface energies exceed their liquids' measured surface tensions), and were 0.76 J/m² too high on average, most of all on nitrides, SiC and diamond, and their differences were worse than predicting none (1.04 against 0.54 J/m²). The dipole is unchecked. Where two metals' barriers were calculated to differ by 0.65 eV or more, the measured difference was typically a third of that, so a ranking of metals is the calculation's, and may not hold in real contacts. The 25 electron barriers that were calculated at 0.6 eV or less, with 1.5 eV or more for holes, were 0.5 eV too low on average. About a fifth of the library was added after this comparison: most of its magnets, ordered alloys and semimetals, every crystal of over 24 atoms, and those with Pr, Nd or a noble gas. Eleven electron barriers with those metals, seven of them Cr's, were then 0.77 eV off, or 0.43 without Cr on BN, which was 2.2 eV too low. Three more were stopped unfinished.", "properties": {"electron barrier": {"bar": "missed, with an error in a change of substrate of 0.63 eV, against a bar of 0.40 and 1.31 for predicting no change", "least_change_taken_as_resolved": "0.65 eV"}, "hole barrier": {"bar": "missed, with an error in a change of substrate of 0.80 eV, against a bar of 0.40 and 1.71 for predicting no change", "least_change_taken_as_resolved": "0.8 eV"}}, "failed": {"a barrier's change between two metals on one substrate": "an error of 0.44 eV, against a bar of 0.40 and 0.38 for predicting no change", "work of separation": "an error in a change of 1.04 J/m², against a bar of 0.45 and 0.54 for predicting no change"}}, "known_limit": "Against measurements of liquid metals on crystals with a gap, this method's works of separation did worse than predicting no change. They are those of ideal, clean faces, and can be many times the measured ones, above all on diamond, SiC and nitrides.", "warnings": ["Under this face, Si₃Ge's ordered cell has planes with unlike shares of Si and Ge, where a random alloy's are alike. So its bare levels and the values belong to this ordering and ending, and needn't be the alloy's.", "Si₃Ge is a small ordered cell, which stands for a crystal whose mixed atoms are usually disordered. Its gap and band edges may differ from a random one's by a few tenths of an eV.", "Nothing tests how far the two crystals would react in time, or whether this interface could be grown. Other faces, endings or oxygen contents can give very different values."], "caution": "Some of these results are doubtful; see the notes after them.", "substrate": {"formula": "Si3Ge", "space_group": "P-4m2", "lattice_lengths_A": [3.868, 3.868, 5.496], "face": "(210)", "cells_in_the_ending": 1, "outer_planes_before_relaxing": "Si, SiGe at 0.9 Å, Si₂ at 1.7 Å, SiGe at 2.6 Å (the cut goes through a plane of Si₂, and leaves it partly filled, with Si)", "on_the_relaxed_bare_face": "each element's outermost atom lies at a depth of 0.0 Å for Si and 1.1 Å for Ge", "hse06_gap_eV": 0.82, "r2scan_rvv10_gap_without_spin_orbit_coupling_eV": 0.47, "spin_orbit_coupling_included": true, "bare_ionisation_energy_eV": 5.1, "bare_electron_affinity_eV": 4.27}, "film": {"formula": "Ag", "space_group": "Fm-3m", "lattice_lengths_A": [4.083, 4.083, 4.083], "face": "(100)", "cells_in_the_ending": 1, "outer_planes_before_relaxing": "Ag, Ag at 2.0 Å", "note": "The lattice lengths are the unstrained crystal's, and the bare levels the strained film's.", "bare_work_function_eV": 4.3}, "fit": "6 cells of Ag(100) on 1 of Si₃Ge(210), with [011] along [001], in 47.5 Å² and 94 atoms; the film is strained by −0.1% and −4.8% in the plane and +3.3% along its normal", "values": {"electron_barrier_eV": 0.57, "hole_barrier_eV": 0.25, "work_of_separation_J_per_m2": 1.86, "shortest_distance_across_A": 2.52, "interface_dipole_eV": -0.54}, "standard_errors": {}, "definitions": {"electron_barrier_eV": "The substrate's conduction edge less the Fermi level.", "hole_barrier_eV": "The Fermi level less the substrate's valence edge.", "work_of_separation_J_per_m2": "The energy to part the interface into two relaxed slabs, with the film still strained.", "shortest_distance_across_A": "The shortest distance between an atom of the substrate and one of the film.", "interface_dipole_eV": "How far joining raises the film's levels against the substrate's, from where a common vacuum level puts them."}, "search": ["the learned potential PET-MAD, with D3's dispersion, relaxed 32 placings, and has a work of separation of 2.01 J/m² for this one", "Si₃Ge ends, before relaxing and in one cell of its face, in Si, SiGe at 0.9 Å, Si₂ at 1.7 Å, SiGe at 2.6 Å (the cut goes through a plane of Si₂, and leaves it partly filled, with Si)", "Si₃Ge's indices are on its ordered cell's axes, and its (210) is the (310) face of its parent diamond structure", "the far face of Si₃Ge, away from the interface, is capped with hydrogen, which the count of atoms includes"], "other_endings": [], "bonding": "shortest distance across 2.52 Å (Ag–Si, the film's atom first); contacts within 1.17 times their covalent radii and 0.7 Å of both atoms' shortest: Ag–Si 18.9 per nm² at 2.52–2.96 Å, Ag–Ge 6.3 per nm² at 2.63–2.84 Å", "structure": {"cell_A": [[5.496, 0.0, 0.0], [0.0, 8.649, 0.0], [0.0, 0.0, 50.4]], "symbols": "Si Ge Si Si Si Ge Si Si Si Ge Si Si Si Ge Si Si Si Ge Si Si Si Ge Si Si Si Ge Si Si Si Ge Si Si Si Ge Si Si Si Ge Si Si Si Ge Si Si Si Ge Si Si Si Ge Si Si H H H H H H Ag Ag Ag Ag Ag Ag Ag Ag Ag Ag Ag Ag Ag Ag Ag Ag Ag Ag Ag Ag Ag Ag Ag Ag Ag Ag Ag Ag Ag Ag Ag Ag Ag Ag Ag Ag", "substrate_atoms": 58, "positions_from_the_learned_potential_A": [[2.99, 4.6, 8.61], [0.11, 1.83, 9.46], [1.39, 6.06, 9.5], [2.69, 7.75, 10.43], [4.09, 3.45, 10.33], [5.5, 5.16, 11.21], [1.4, 0.88, 11.22], [2.75, 2.6, 12.07], [4.1, 6.9, 12.1], [5.49, 0.0, 12.94], [1.41, 4.33, 12.95], [2.75, 6.05, 13.82], [4.08, 1.73, 13.81], [0.0, 3.46, 14.68], [1.4, 7.78, 14.68], [2.75, 0.86, 15.54], [4.09, 5.19, 15.54], [0.0, 6.92, 16.41], [1.4, 2.59, 16.41], [2.75, 4.32, 17.27], [4.09, 0.0, 17.27], [0.0, 1.73, 18.14], [1.4, 6.05, 18.14], [2.75, 7.78, 19.0], [4.09, 3.46, 19.0], [0.0, 5.19, 19.87], [1.4, 0.86, 19.87], [2.75, 2.59, 20.73], [4.09, 6.92, 20.73], [0.0, 0.0, 21.6], [1.4, 4.32, 21.6], [2.75, 6.05, 22.46], [4.09, 1.73, 22.46], [0.0, 3.46, 23.33], [1.4, 7.78, 23.33], [2.75, 0.86, 24.19], [4.09, 5.19, 24.19], [0.0, 6.92, 25.06], [1.4, 2.59, 25.06], [2.7, 4.35, 25.88], [4.1, 8.64, 25.94], [0.01, 1.74, 26.8], [1.39, 6.06, 26.82], [2.82, 7.71, 27.69], [4.06, 3.53, 27.58], [5.4, 5.28, 28.54], [1.5, 0.8, 28.46], [2.72, 2.62, 29.27], [3.96, 6.9, 29.63], [0.11, 8.63, 30.2], [0.99, 3.94, 30.19], [4.69, 2.27, 30.53], [4.03, 5.46, 7.97], [2.48, 3.71, 7.54], [4.93, 0.76, 8.62], [1.05, 2.55, 8.51], [0.54, 6.64, 8.42], [3.54, 8.23, 9.31], [3.92, 8.12, 42.86], [2.55, 0.91, 40.78], [3.93, 8.12, 38.67], [2.54, 0.9, 36.58], [3.83, 8.08, 34.44], [2.38, 8.46, 31.93], [3.92, 5.24, 42.86], [2.55, 6.68, 40.78], [3.93, 5.24, 38.67], [2.54, 6.66, 36.55], [3.94, 5.26, 34.36], [2.58, 5.67, 31.53], [3.92, 2.36, 42.86], [2.55, 3.8, 40.78], [3.93, 2.36, 38.67], [2.57, 3.83, 36.56], [3.94, 2.38, 34.55], [2.64, 2.83, 32.11], [1.17, 8.12, 42.86], [5.3, 0.91, 40.78], [1.18, 8.12, 38.67], [5.29, 0.9, 36.57], [1.12, 8.09, 34.48], [5.22, 0.94, 32.6], [1.17, 5.24, 42.86], [5.3, 6.68, 40.78], [1.18, 5.24, 38.67], [5.28, 6.67, 36.56], [1.25, 5.28, 34.36], [5.28, 6.73, 32.24], [1.17, 2.36, 42.86], [5.3, 3.8, 40.78], [1.18, 2.36, 38.67], [5.32, 3.83, 36.56], [1.22, 2.35, 34.52], [5.37, 3.87, 32.44]], "relaxed_positions_A": [[2.99, 4.6, 8.61], [0.11, 1.83, 9.46], [1.39, 6.06, 9.5], [2.69, 7.75, 10.43], [4.09, 3.45, 10.33], [5.5, 5.16, 11.21], [1.4, 0.88, 11.22], [2.75, 2.6, 12.07], [4.1, 6.9, 12.1], [5.49, 0.0, 12.94], [1.41, 4.33, 12.95], [2.75, 6.05, 13.82], [4.08, 1.73, 13.81], [0.0, 3.46, 14.68], [1.4, 7.78, 14.68], [2.75, 0.86, 15.54], [4.09, 5.19, 15.54], [0.0, 6.92, 16.41], [1.4, 2.59, 16.41], [2.75, 4.32, 17.27], [4.09, 0.0, 17.27], [0.0, 1.73, 18.14], [1.4, 6.05, 18.14], [2.75, 7.78, 19.0], [4.09, 3.46, 19.0], [0.0, 5.19, 19.87], [1.4, 0.86, 19.87], [2.75, 2.59, 20.73], [4.09, 6.92, 20.73], [0.0, 0.0, 21.6], [1.4, 4.32, 21.6], [2.75, 6.05, 22.46], [4.09, 1.73, 22.46], [0.0, 3.46, 23.33], [1.4, 7.78, 23.33], [2.75, 0.86, 24.19], [4.09, 5.19, 24.19], [0.0, 6.92, 25.06], [1.4, 2.59, 25.06], [2.7, 4.35, 25.88], [4.11, 8.64, 25.94], [0.01, 1.74, 26.81], [1.39, 6.06, 26.82], [2.83, 7.7, 27.69], [4.07, 3.54, 27.57], [5.41, 5.27, 28.55], [1.5, 0.79, 28.46], [2.74, 2.6, 29.27], [3.97, 6.89, 29.64], [0.12, 8.62, 30.21], [1.01, 3.91, 30.18], [4.72, 2.25, 30.51], [4.03, 5.46, 7.97], [2.48, 3.71, 7.54], [4.93, 0.76, 8.62], [1.05, 2.55, 8.51], [0.54, 6.64, 8.42], [3.54, 8.23, 9.31], [3.91, 8.13, 42.89], [2.54, 0.92, 40.81], [3.92, 8.13, 38.7], [2.54, 0.91, 36.62], [3.81, 8.09, 34.48], [2.32, 8.45, 31.99], [3.91, 5.25, 42.89], [2.54, 6.69, 40.81], [3.92, 5.25, 38.7], [2.52, 6.68, 36.59], [3.93, 5.26, 34.39], [2.57, 5.66, 31.54], [3.91, 2.37, 42.89], [2.54, 3.81, 40.81], [3.92, 2.37, 38.7], [2.56, 3.84, 36.6], [3.95, 2.39, 34.58], [2.69, 2.82, 32.15], [1.16, 8.13, 42.89], [5.28, 0.92, 40.81], [1.17, 8.13, 38.7], [5.28, 0.91, 36.61], [1.1, 8.11, 34.52], [5.21, 0.96, 32.61], [1.16, 5.25, 42.89], [5.28, 6.69, 40.81], [1.17, 5.25, 38.7], [5.27, 6.68, 36.59], [1.23, 5.29, 34.41], [5.25, 6.73, 32.31], [1.16, 2.37, 42.89], [5.28, 3.81, 40.81], [1.17, 2.37, 38.7], [5.31, 3.84, 36.6], [1.22, 2.36, 34.55], [5.41, 3.88, 32.46]], "largest_force_eV_per_A": 0.016}, "notes_on_the_results": {"warnings": ["Si₃Ge's bare levels, and so the dipole, are those of its partly filled plane, and may be far from a real surface's. So may the line-up, where the crystals hardly bond.", "The joined cell has rearranged, moving an atom of Ag in Ag by 1.3 Å, and another search could end elsewhere."]}, "run_times": ["structure search with the learned potential PET-MAD and D3 (94 atoms): 186 s on 16 vCPUs (AMD EPYC).", "r²SCAN+rVV10 potentials and edges of a bulk crystal in our DFT code (4 atoms): 4 s on 16 vCPUs (AMD EPYC).", "HSE06 band edges of a bulk crystal in our DFT code (4 atoms): 7 s on 16 vCPUs (AMD EPYC).", "r²SCAN+rVV10 relaxation of a slab in our DFT code, 3 runs (36 to 94 atoms): 17 to 235 s each on 16 vCPUs (AMD EPYC, Intel Xeon).", "r²SCAN+rVV10 single point of a slab in our DFT code, 3 runs (36 to 94 atoms): 43 to 193 s each on 16 vCPUs (AMD EPYC)."]}